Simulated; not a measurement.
{"formula": "Ca2InVO6", "space_group": "P2_1/c", "property": "elastic stiffness", "method": {"name": "r²SCAN, from the stresses under strains of about 1% with the atoms relaxed, at 0 K", "program": "dft", "known_error": "In our tests of r²SCAN on semiconductors and insulators without moments, the bulk modulus was typically 6% from the measured one (167 crystals), and the shear modulus 4%, mostly too high (57)."}, "notes": ["The constants are the independent ones, in Voigt's notation, with x along a and y in the plane of a and b.", "The first three moduli are a polycrystal's, as Hill's means of Reuss's and Voigt's bounds, and they give the sound speeds and the Debye temperature. The hydrostatic bulk modulus is a single crystal's, in the limit of zero pressure. The minimum conductivity is Cahill's estimate of what vibrations alone would carry in the same solid fully disordered, at high temperature, and isn't the crystal's.", "An elastically stable crystal can still have unstable vibrations.", "The remaining notes are on the crystal's structure and ground state.", "In our tests on thirteen oxides of pentavalent V, the gap in r²SCAN was from 13% narrower than the measured one to 30% wider, and more often wider."], "structure": {"cell": {"a": 5.404, "b": 5.593, "c": 9.45, "beta": 125.08}, "sites": [["Ca", "4e", 0.2346, 0.0553, 0.7485], ["In", "2a", 0, 0, 0], ["V", "2d", 0.5, 0, 0.5], ["O", "4e", 0.172, 0.1861, 0.4534], ["O", "4e", 0.2641, 0.7207, 0.446], ["O", "4e", 0.3634, 0.0323, 0.2677]], "relaxed_in": "r²SCAN", "starting_structure": "a guess, made by putting other elements into a known structure and scaling its cell"}, "values": {"bulk_modulus_GPa": 169, "shear_modulus_GPa": 84.8, "young_modulus_GPa": 218, "poisson_ratio": 0.29, "elastically_stable": true, "elastic_constants_GPa": {"C11": 263, "C12": 130, "C13": 105, "C22": 287, "C23": 107, "C33": 290, "C44": 97.7, "C55": 79.8, "C66": 85.7, "C15": -0.1, "C25": -11.3, "C35": 16.3, "C46": -6.0}, "density_g_per_cm3": 4.86, "hydrostatic_bulk_modulus_GPa": 169, "bulk_modulus_bounds_GPa": [169, 169], "shear_modulus_bounds_GPa": [83.7, 85.8], "universal_anisotropy_index": 0.13, "bulk_over_shear_modulus": 2.0, "young_moduli_along_x_y_z_GPa": [191, 208, 230], "linear_compressibilities_along_x_y_z_per_TPa": [2.12, 1.76, 2.04], "longitudinal_sound_speed_km_per_s": 7.62, "transverse_sound_speed_km_per_s": 4.18, "mean_sound_speed_km_per_s": 4.66, "debye_temperature_K": 611, "minimum_lattice_thermal_conductivity_W_per_m_K": 1.7}, "ground_state": {"method": "r²SCAN", "program": "dft", "energy_above_hull_meV_per_atom": 89, "magnetic_order": "none"}, "run_times": {"this_property": ["r²SCAN relaxation in a fixed cell for the elastic constants, 9 runs (20 atoms, 90 k-points): from 10 s (2 steps) to 24 s (5 steps) on 16 vCPUs (AMD EPYC), summing to 2.5 min."]}}